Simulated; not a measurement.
{"formula": "Pt6CdSn", "space_group": "P4/mmm", "property": "plasma frequency and Fermi velocity", "method": {"name": "r²SCAN", "program": "The DFT code and BoltzTraP2 26.3.1", "known_error": "In our tests on 28 metals, its plasma frequencies missed the measured ones by 13% in the median and were mostly too high, most of all in the magnets Fe and FeSn, at 1.7 and 2.6 times the measured."}, "notes": ["BoltzTraP2 interpolated the bands from 385 irreducible k-points. The sums over the Fermi surface are at 300 K, without spin–orbit coupling. The plasma frequency is Drude's, unscreened. All electrons are taken to have one mean free path λ, which isn't calculated. Correlations that make electrons heavier are left out."], "values": {"plasma_frequency_eV": 4.41, "rms_fermi_velocity_1e5_m_per_s": 3.96, "resistivity_times_mean_free_path_1e-16_ohm_m2": 11.1, "lowest_plasma_frequency_eV": 4.21, "highest_plasma_frequency_eV": 4.5, "resistivity_times_mean_free_path_along_best_axis_1e-16_ohm_m2": 10.8, "resistivity_times_mean_free_path_along_worst_axis_1e-16_ohm_m2": 11.7}, "structure": {"cell": {"a": 5.661, "c": 4.032}, "sites": [["Pt", "2e", 0, 0.5, 0.5], ["Pt", "4j", 0.2511, 0.2511, 0], ["Cd", "1b", 0, 0, 0.5], ["Sn", "1d", 0.5, 0.5, 0.5]], "relaxed_in": "r²SCAN", "starting_structure": "a guess, made by putting other elements into another crystal's structure, and relaxing or resizing it with learned potentials"}, "ground_state": {"method": "r²SCAN", "program": "dft", "energy_above_hull_meV_per_atom": 0, "magnetic_order": "none"}, "notes_on_the_results": {"notes": ["The plasma frequency is 4.50 eV in the ab plane and 4.21 along c, with a root mean square of 4.41. On their own k-mesh, these sums have 0.77 states per eV and atom at the Fermi level.", "The resistivity times λ is 10.8 × 10⁻¹⁶ Ω m² in the ab plane and 11.7 along c, with a harmonic mean of 11.1."]}, "run_times": {"this_property": ["r²SCAN single point with band energies, 2 runs (8 atoms, 350 k-points): 22 s (bands at 69 k-points) and 26 s (bands at 164 k-points) on 4 vCPUs (Intel Xeon).", "r²SCAN single point with band energies, 3 runs (8 atoms, 350 k-points): from 5 s (bands at 385 k-points) to 21 s (bands at 320 k-points) on 16 vCPUs, summing to 45 s.", "BoltzTraP2, band interpolation and Boltzmann transport, 3 runs (8 atoms, 8 bands): from 6 s (164 irreducible k-points) to 9 s (69 irreducible k-points) on 4 vCPUs (AMD EPYC), summing to 23 s.", "Together these used 17 vCPU-minutes."]}}